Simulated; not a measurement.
{"series": "Light impurities in Pd₂Si, at Pd vacancies", "what_changes": "the guest", "about": "These values are gathered from the members' own records, and the series may have further members that aren't given here. A pair of members is compared in the methods that have both. The methods disagree on it if two put it in opposite orders, each by more than any stated margin, and it's otherwise too close to tell if one is within that margin. Signs are counted likewise. A percentage is null where the mean size is within the margin. Agreement between methods doesn't show that they're right.", "quantities": [{"quantity": "the static solution energy from the guest's element, with the removed atom going to its own pure element, in eV", "methods_and_checks": ["Calculated in VASP, in an ideal crystal, at r²SCAN's structures, which began from learned potentials' searches. The other methods are single points. We found no sound measurement for this sort of guest and host, so these values are unchecked."], "members": [{"member": "H", "note": "The guest's element is taken as H₂ gas. Pd has 2 kinds of site, and its lowest vacancy found is on the Wyckoff site 3g with or without the guest.", "r²SCAN": 1.89, "r²SCAN+rVV10": 1.99, "PBEsol": 1.86, "RPBE": 1.91}, {"member": "He", "note": "The guest's element is taken as He gas. Pd has 2 kinds of site, and its lowest vacancy found is on the Wyckoff site 3g with or without the guest.", "r²SCAN": 2.43, "r²SCAN+rVV10": 2.54, "PBEsol": 2.56, "RPBE": 2.42}, {"member": "B", "note": "The guest's element is taken as α-rhombohedral B. Pd has 2 kinds of site, and its lowest vacancy found is on the Wyckoff site 3g with or without the guest. The guest is hardly bound, or repelled, at the places tried near that vacancy, and one further off may bind it more.", "r²SCAN": 2.62, "r²SCAN+rVV10": 2.74, "PBEsol": 2.77, "RPBE": 2.48}, {"member": "C", "note": "The guest's element is taken as diamond, which is not its standard state. Pd has 2 kinds of site, and its lowest vacancy found is on the Wyckoff site 3g with or without the guest.", "r²SCAN": 3.83, "r²SCAN+rVV10": 3.99, "PBEsol": 4.15, "RPBE": 3.62}, {"member": "N", "note": "The guest's element is taken as N₂ gas. Pd has 2 kinds of site, and its lowest vacancy found is on the Wyckoff site 3g with or without the guest.", "r²SCAN": 2.92, "r²SCAN+rVV10": 2.97, "PBEsol": 3.2, "RPBE": 3.17}, {"member": "O", "note": "The guest's element is taken as O₂ gas. Pd has 2 kinds of site, and its lowest vacancy found is on the Wyckoff site 3g with or without the guest. Its own record lists a doubt.", "r²SCAN": -0.15, "r²SCAN+rVV10": -0.06, "PBEsol": 0.45, "RPBE": 0.24}, {"member": "F", "note": "The guest's element is taken as F₂ gas. Pd has 2 kinds of site, and its lowest vacancy found is on the Wyckoff site 3g with or without the guest.", "r²SCAN": -0.65, "r²SCAN+rVV10": -0.54, "PBEsol": 0.02, "RPBE": -0.29}, {"member": "P", "note": "The guest's element is taken as P₂ gas, which is not its standard state. Pd has 2 kinds of site, and its lowest vacancy found is on the Wyckoff site 3g with or without the guest. That vacancy isn't a plain one: with the guest a host atom leaves its site.", "r²SCAN": 0.99, "r²SCAN+rVV10": 0.92, "PBEsol": 0.86, "RPBE": 1.15}, {"member": "S", "note": "The guest's element is taken as S₂ gas, which is not its standard state. Pd has 2 kinds of site, and its lowest vacancy found is on the Wyckoff site 3g with or without the guest.", "r²SCAN": 1.82, "r²SCAN+rVV10": 1.74, "PBEsol": 1.67, "RPBE": 1.93}, {"member": "Cl", "note": "The guest's element is taken as Cl₂ gas. Pd has 2 kinds of site, and its lowest vacancy found is on the Wyckoff site 3g with or without the guest. That vacancy isn't a plain one: with the guest a host atom leaves its site.", "r²SCAN": 2.38, "r²SCAN+rVV10": 2.37, "PBEsol": 2.74, "RPBE": 2.61}, {"member": "Ar", "note": "The guest's element is taken as Ar gas. Pd has 2 kinds of site, and its lowest vacancy found is on the Wyckoff site 3g with or without the guest. That vacancy isn't a plain one: with the guest a host atom leaves its site. Its own record lists a doubt.", "r²SCAN": 5.17, "r²SCAN+rVV10": 5.23, "PBEsol": 5.6, "RPBE": 5.29}, {"member": "Br", "note": "The guest's element is taken as Br₂ gas, which is not its standard state. Pd has 2 kinds of site, and its lowest vacancy found is on the Wyckoff site 3g with or without the guest. That vacancy isn't a plain one: with the guest a host atom leaves its site. Its own record lists a doubt.", "r²SCAN": 2.9, "r²SCAN+rVV10": 2.87, "PBEsol": 3.13, "RPBE": 3.05}, {"member": "I", "note": "The guest's element is taken as I₂ gas, which is not its standard state. Pd has 2 kinds of site, and its lowest vacancy found is on the Wyckoff site 3g with or without the guest. That vacancy isn't a plain one: with the guest a host atom leaves its site. Its own record lists a doubt.", "r²SCAN": 3.66, "r²SCAN+rVV10": 3.56, "PBEsol": 3.59, "RPBE": 3.63}], "agreement": {"margin": 0.03, "all methods": {"on_each_member's_sign": {"agree": 11, "disagree": 1, "too_close_to_tell": 1}, "on_each_pair's_order": {"agree": 73, "disagree": 2, "too_close_to_tell": 3}}, "r²SCAN+rVV10 against r²SCAN": {"on_each_member's_sign": {"agree": 13, "disagree": 0}, "on_each_pair's_order": {"agree": 77, "disagree": 0, "too_close_to_tell": 1}, "mean_difference": 0.0392, "mean_absolute_difference_as_percent_of_the_mean_size": 3.5, "mean_absolute_difference_in_changes_between_members_as_percent_of_their_mean_size": 5.6}, "PBEsol against r²SCAN": {"on_each_member's_sign": {"agree": 11, "disagree": 1, "too_close_to_tell": 1}, "on_each_pair's_order": {"agree": 75, "disagree": 1, "too_close_to_tell": 2}, "mean_difference": 0.215, "mean_absolute_difference_as_percent_of_the_mean_size": 11.3, "mean_absolute_difference_in_changes_between_members_as_percent_of_their_mean_size": 17.2}, "RPBE against r²SCAN": {"on_each_member's_sign": {"agree": 12, "disagree": 1}, "on_each_pair's_order": {"agree": 73, "disagree": 2, "too_close_to_tell": 3}, "mean_difference": 0.108, "mean_absolute_difference_as_percent_of_the_mean_size": 6.9, "mean_absolute_difference_in_changes_between_members_as_percent_of_their_mean_size": 11.6}}}, {"quantity": "the static binding energy of an interstitial guest to the vacancy, positive where they attract, in eV", "methods_and_checks": ["Calculated in VASP, in an ideal crystal, at r²SCAN's structures, which began from learned potentials' searches. The other methods are single points. We found no sound measurement for this sort of guest and host, so these values are unchecked."], "members": [{"member": "H", "note": "Pd has 2 kinds of site, and its lowest vacancy found is on the Wyckoff site 3g with or without the guest.", "r²SCAN": 0.37, "r²SCAN+rVV10": 0.4, "PBEsol": 0.36, "RPBE": 0.33}, {"member": "He", "note": "Pd has 2 kinds of site, and its lowest vacancy found is on the Wyckoff site 3g with or without the guest.", "r²SCAN": 1.38, "r²SCAN+rVV10": 1.53, "PBEsol": 1.73, "RPBE": 1.29}, {"member": "B", "note": "Pd has 2 kinds of site, and its lowest vacancy found is on the Wyckoff site 3g with or without the guest. The guest is hardly bound, or repelled, at the places tried near that vacancy, and one further off may bind it more.", "r²SCAN": -0.05, "r²SCAN+rVV10": -0.04, "PBEsol": -0.06, "RPBE": -0.06}, {"member": "C", "note": "Pd has 2 kinds of site, and its lowest vacancy found is on the Wyckoff site 3g with or without the guest.", "r²SCAN": 0.24, "r²SCAN+rVV10": 0.24, "PBEsol": 0.16, "RPBE": 0.23}, {"member": "N", "note": "Pd has 2 kinds of site, and its lowest vacancy found is on the Wyckoff site 3g with or without the guest.", "r²SCAN": 0.59, "r²SCAN+rVV10": 0.6, "PBEsol": 0.48, "RPBE": 0.51}, {"member": "O", "note": "Pd has 2 kinds of site, and its lowest vacancy found is on the Wyckoff site 3g with or without the guest. Its own record lists a doubt.", "r²SCAN": 1.14, "r²SCAN+rVV10": 1.2, "PBEsol": 1.13, "RPBE": 1.08}, {"member": "F", "note": "Pd has 2 kinds of site, and its lowest vacancy found is on the Wyckoff site 3g with or without the guest.", "r²SCAN": 0.9, "r²SCAN+rVV10": 0.97, "PBEsol": 1.02, "RPBE": 0.88}, {"member": "P", "note": "Pd has 2 kinds of site, and its lowest vacancy found is on the Wyckoff site 3g with or without the guest. That vacancy isn't a plain one: with the guest a host atom leaves its site.", "r²SCAN": 0.18, "r²SCAN+rVV10": 0.23, "PBEsol": 0.22, "RPBE": 0.17}, {"member": "S", "note": "Pd has 2 kinds of site, and its lowest vacancy found is on the Wyckoff site 3g with or without the guest.", "r²SCAN+rVV10": 0.56, "PBEsol": 0.7}, {"member": "Cl", "note": "Pd has 2 kinds of site, and its lowest vacancy found is on the Wyckoff site 3g with or without the guest. That vacancy isn't a plain one: with the guest a host atom leaves its site.", "PBEsol": 1.5, "RPBE": 1.24}, {"member": "Ar", "note": "Pd has 2 kinds of site, and its lowest vacancy found is on the Wyckoff site 3g with or without the guest. That vacancy isn't a plain one: with the guest a host atom leaves its site. Its own record lists a doubt.", "r²SCAN": 2.02, "r²SCAN+rVV10": 2.14, "PBEsol": 2.2, "RPBE": 1.89}, {"member": "Br", "note": "Pd has 2 kinds of site, and its lowest vacancy found is on the Wyckoff site 3g with or without the guest. That vacancy isn't a plain one: with the guest a host atom leaves its site. Its own record lists a doubt.", "r²SCAN+rVV10": 1.53, "PBEsol": 1.54, "RPBE": 1.31}, {"member": "I", "note": "Pd has 2 kinds of site, and its lowest vacancy found is on the Wyckoff site 3g with or without the guest. That vacancy isn't a plain one: with the guest a host atom leaves its site. Its own record lists a doubt.", "r²SCAN+rVV10": 1.6, "PBEsol": 1.6, "RPBE": 1.36}]}]}